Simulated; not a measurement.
{"series": "Ti clusters on bare rutile TiO₂(110)", "what_changes": "the number of atoms", "about": "These values are gathered from the members' own records, and the series may have further members that aren't given here. A pair of members is compared in the methods that have both. The methods disagree on it if two put it in opposite orders, each by more than any stated margin, and it's otherwise too close to tell if one is within that margin. Signs are counted likewise. A percentage is null where the mean size is within the margin. Agreement between methods doesn't show that they're right.", "quantities": [{"quantity": "binding of the last atom, against a lone adatom, in eV", "methods_and_checks": ["Slab DFT in our DFT code, on the lowest flat and heaped clusters that a search with learned potentials and DFT found. Each semilocal method relaxed those, and any hybrid's or VASP's values are single points. A positive binding is a gain. One that breaks or much stretches a bond of the slab counts as reacted, and is used only where no other was found, or where most clusters react. A cluster is heaped if an atom sits on top of others, or stands over 1.2 Å above one and clearly further from the slab, so an upright one counts. Any other is called flat, and can be tilted, puckered or even three-dimensional. Either may be a saddle. This method missed our own marks against measurements. In r²SCAN+rVV10, dimers' binding on metals had a median error of 47% (0.09 eV; always guessing the measured median gives 34%), too strong in 6 of 14, with the right sign in 10 of 11 changes over 0.1 eV. Lone atoms' binding, nearly all on metals, had a median error of 26% (0.53 eV; always guessing the measured median gives 15%), too strong in 21 of 26, with the right sign in 48 of 62 changes over 0.1 eV. Whether the flat cluster of six is the lower gave the observed wetting in 50 of 59 pairs, and wrongly said 'wets' in 9 and 'does not wet' in 0, while guessing that metals alone are wetted gets 50. No nitride, silica or passivated face was among these. The search can miss a form's lowest cluster, and the slab, its mesh or a sheet's cell can be too small. A search of twice the effort from another seed, on 25 random pairs whose surface mostly stays intact, ended over 0.1 eV lower for 8 of 129 structures and as much higher for 1 (by at most 1.2 eV, or 11% of that one's binding against free atoms). It found 6 forms that the first hadn't, and missed 3. With a denser mesh (and a metal one layer thicker) or a wider sheet, the binding per atom of 12 clusters of four against free atoms moved by at most 0.09 eV (2%). Heaped less flat moved by at most 0.11 eV (10% of its mean size), but for one case whose new search missed the lowest heap, by 2.0 eV."], "members": [{"member": "2 atoms", "note": "A reacted structure lies 1.6 eV lower in r²SCAN+rVV10. Its own record lists doubts.", "r²SCAN+rVV10": -0.44, "HSE06+D3(BJ)": -0.18}, {"member": "3 atoms", "note": "A reacted structure lies 1.5 eV lower in r²SCAN+rVV10. Its own record lists doubts.", "r²SCAN+rVV10": -0.65}, {"member": "4 atoms", "note": "A reacted structure lies 1.2 eV lower in r²SCAN+rVV10. Its own record lists doubts.", "r²SCAN+rVV10": -0.08}, {"member": "5 atoms", "note": "A reacted structure lies 1.7 eV lower in r²SCAN+rVV10. Its own record lists doubts.", "r²SCAN+rVV10": -0.74}, {"member": "6 atoms", "note": "Its flat form's atoms differ in height by 1.4 Å, so that form isn't a level layer. A reacted structure lies 2.4 eV lower in r²SCAN+rVV10. Its own record lists doubts.", "r²SCAN+rVV10": -1.78}]}, {"quantity": "energy per atom over the bulk metal, in eV", "methods_and_checks": ["Slab DFT in our DFT code, on the lowest flat and heaped clusters that a search with learned potentials and DFT found. Each semilocal method relaxed those, and any hybrid's or VASP's values are single points. A positive binding is a gain. One that breaks or much stretches a bond of the slab counts as reacted, and is used only where no other was found, or where most clusters react. A cluster is heaped if an atom sits on top of others, or stands over 1.2 Å above one and clearly further from the slab, so an upright one counts. Any other is called flat, and can be tilted, puckered or even three-dimensional. Either may be a saddle. This method missed our own marks against measurements. In r²SCAN+rVV10, dimers' binding on metals had a median error of 47% (0.09 eV; always guessing the measured median gives 34%), too strong in 6 of 14, with the right sign in 10 of 11 changes over 0.1 eV. Lone atoms' binding, nearly all on metals, had a median error of 26% (0.53 eV; always guessing the measured median gives 15%), too strong in 21 of 26, with the right sign in 48 of 62 changes over 0.1 eV. Whether the flat cluster of six is the lower gave the observed wetting in 50 of 59 pairs, and wrongly said 'wets' in 9 and 'does not wet' in 0, while guessing that metals alone are wetted gets 50. No nitride, silica or passivated face was among these. The search can miss a form's lowest cluster, and the slab, its mesh or a sheet's cell can be too small. A search of twice the effort from another seed, on 25 random pairs whose surface mostly stays intact, ended over 0.1 eV lower for 8 of 129 structures and as much higher for 1 (by at most 1.2 eV, or 11% of that one's binding against free atoms). It found 6 forms that the first hadn't, and missed 3. With a denser mesh (and a metal one layer thicker) or a wider sheet, the binding per atom of 12 clusters of four against free atoms moved by at most 0.09 eV (2%). Heaped less flat moved by at most 0.11 eV (10% of its mean size), but for one case whose new search missed the lowest heap, by 2.0 eV."], "members": [{"member": "2 atoms", "note": "A reacted structure lies 1.6 eV lower in r²SCAN+rVV10. Its own record lists doubts.", "r²SCAN+rVV10": -0.15}, {"member": "3 atoms", "note": "A reacted structure lies 1.5 eV lower in r²SCAN+rVV10. Its own record lists doubts.", "r²SCAN+rVV10": 0.0}, {"member": "4 atoms", "note": "A reacted structure lies 1.2 eV lower in r²SCAN+rVV10. Its own record lists doubts.", "r²SCAN+rVV10": -0.08, "PBEsol": 0.03}, {"member": "5 atoms", "note": "A reacted structure lies 1.7 eV lower in r²SCAN+rVV10. Its own record lists doubts.", "r²SCAN+rVV10": 0.01}, {"member": "6 atoms", "note": "Its flat form's atoms differ in height by 1.4 Å, so that form isn't a level layer. A reacted structure lies 2.4 eV lower in r²SCAN+rVV10. Its own record lists doubts.", "r²SCAN+rVV10": 0.25, "PBEsol": 0.28, "rev-vdW-DF2": 0.26}], "agreement": {"margin": 0.04, "all methods": {"on_each_member's_sign": {"agree": 1, "disagree": 0, "too_close_to_tell": 1}, "on_each_pair's_order": {"agree": 1, "disagree": 0}}, "PBEsol against r²SCAN+rVV10": {"on_each_member's_sign": {"agree": 1, "disagree": 0, "too_close_to_tell": 1}, "on_each_pair's_order": {"agree": 1, "disagree": 0}, "mean_difference": 0.07, "mean_absolute_difference_as_percent_of_the_mean_size": 42.4, "mean_absolute_difference_in_changes_between_members_as_percent_of_their_mean_size": 24.2}}}, {"quantity": "heaped less flat, for the whole cluster (positive if flat is lower), in eV", "methods_and_checks": ["Slab DFT in our DFT code, on the lowest flat and heaped clusters that a search with learned potentials and DFT found. Each semilocal method relaxed those, and any hybrid's or VASP's values are single points. A positive binding is a gain. One that breaks or much stretches a bond of the slab counts as reacted, and is used only where no other was found, or where most clusters react. A cluster is heaped if an atom sits on top of others, or stands over 1.2 Å above one and clearly further from the slab, so an upright one counts. Any other is called flat, and can be tilted, puckered or even three-dimensional. Either may be a saddle. This method missed our own marks against measurements. In r²SCAN+rVV10, dimers' binding on metals had a median error of 47% (0.09 eV; always guessing the measured median gives 34%), too strong in 6 of 14, with the right sign in 10 of 11 changes over 0.1 eV. Lone atoms' binding, nearly all on metals, had a median error of 26% (0.53 eV; always guessing the measured median gives 15%), too strong in 21 of 26, with the right sign in 48 of 62 changes over 0.1 eV. Whether the flat cluster of six is the lower gave the observed wetting in 50 of 59 pairs, and wrongly said 'wets' in 9 and 'does not wet' in 0, while guessing that metals alone are wetted gets 50. No nitride, silica or passivated face was among these. The search can miss a form's lowest cluster, and the slab, its mesh or a sheet's cell can be too small. A search of twice the effort from another seed, on 25 random pairs whose surface mostly stays intact, ended over 0.1 eV lower for 8 of 129 structures and as much higher for 1 (by at most 1.2 eV, or 11% of that one's binding against free atoms). It found 6 forms that the first hadn't, and missed 3. With a denser mesh (and a metal one layer thicker) or a wider sheet, the binding per atom of 12 clusters of four against free atoms moved by at most 0.09 eV (2%). Heaped less flat moved by at most 0.11 eV (10% of its mean size), but for one case whose new search missed the lowest heap, by 2.0 eV."], "members": [{"member": "3 atoms", "note": "A reacted structure lies 1.5 eV lower in r²SCAN+rVV10. Its own record lists doubts.", "r²SCAN+rVV10": 1.93}, {"member": "4 atoms", "note": "A reacted structure lies 1.2 eV lower in r²SCAN+rVV10. Its own record lists doubts.", "r²SCAN+rVV10": 2.12, "PBEsol": 2.12, "HSE06+D3(BJ)": 2.28}, {"member": "5 atoms", "note": "A reacted structure lies 1.7 eV lower in r²SCAN+rVV10. Its own record lists doubts.", "r²SCAN+rVV10": -0.71}, {"member": "6 atoms", "note": "Its flat form's atoms differ in height by 1.4 Å, so that form isn't a level layer. A reacted structure lies 2.4 eV lower in r²SCAN+rVV10. Its own record lists doubts.", "r²SCAN+rVV10": -0.03, "rev-vdW-DF2": -0.13, "HSE06+D3(BJ)": -0.07}], "agreement": {"margin": 0.05, "all methods": {"on_each_member's_sign": {"agree": 1, "disagree": 0, "too_close_to_tell": 1}, "on_each_pair's_order": {"agree": 1, "disagree": 0}}, "HSE06+D3(BJ) against r²SCAN+rVV10": {"on_each_member's_sign": {"agree": 1, "disagree": 0, "too_close_to_tell": 1}, "on_each_pair's_order": {"agree": 1, "disagree": 0}, "mean_difference": 0.06, "mean_absolute_difference_as_percent_of_the_mean_size": 9.3, "mean_absolute_difference_in_changes_between_members_as_percent_of_their_mean_size": 9.3}}}]}